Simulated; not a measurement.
{"property": "nucleation of a metal on a surface: a small cluster, flat against heaped", "metal": "Mg", "atoms": 4, "substrate": "bare RuO₂(110)", "series": ["Mg clusters on bare RuO₂(110), by the number of atoms", "Clusters of 4 atoms on bare RuO₂(110), by the metal", "Clusters of 4 Mg atoms, by the substrate"], "slab": "The slab was cut from the bulk crystal, with 3 trilayers. The lowest is held at the bulk's places. Its cell has 108 atoms. This slab's lowest state is magnetic in r²SCAN+rVV10, and more weakly so in RPBE, which wasn't checked against a measurement.", "method": "Plane-wave PAW DFT, with a dipole correction, a 3×3 k-mesh and 0.15 eV of Gaussian smearing, from which the energies are extrapolated to none. PBEsol (cutoff 510 eV) chose the structures. r²SCAN+rVV10 (570 eV) and RPBE (510 eV) relaxed those again wherever they give a value, with no wider search. All are on r²SCAN+rVV10's lattice. In the DFT code each final energy had a search for lower electronic states with collinear spins, which doesn't try every magnetic order. There is no spin–orbit, zero-point or thermal term, and no vibrations were calculated. The free atom is in each method's lowest state, which needn't be the real atom's.", "search": "The learned potentials PET-MAD-S v1.6.0 and PET-OMat-S v1.0.0 (with D3) and a third one relaxed 450 random, grown and altered starts, and any that split or came within 4.3 Å of its periodic image was dropped. PBEsol at 450 eV on a 2×2 k-mesh shifted off Γ began to relax 17 of their low structures, and went on with 6, of which 2 had the full settings. A potential also chose some of the relaxations' steps, but every structure here ends on DFT's own forces (at most 0.06 eV/Å, or 0.08 in the other relaxed methods).", "definitions": "A cluster is heaped if an atom sits on top of others, or stands over 1.2 Å above one and clearly further from the slab, so an upright one counts. Any other is called flat, and can be tilted, puckered or even three-dimensional. Either may be a saddle. One under which a bond of the slab has parted counts apart, as reacted. Reactions, alloying and defects weren't searched for. But for their difference, the energies are of the lower of flat and heaped, and a positive binding is a gain.", "known_errors": "This method missed our own marks against measurements. In r²SCAN+rVV10, dimers' binding on metals had a median error of 47% (0.09 eV; always guessing the measured median gives 34%), too strong in 6 of 14, with the right sign in 10 of 11 changes over 0.1 eV. Lone atoms' binding, nearly all on metals, had a median error of 26% (0.53 eV; always guessing the measured median gives 15%), too strong in 21 of 26, with the right sign in 48 of 62 changes over 0.1 eV. Whether the flat cluster of six is the lower gave the observed wetting in 50 of 59 pairs, and wrongly said 'wets' in 9 and 'does not wet' in 0, while guessing that metals alone are wetted gets 50. No nitride, silica or passivated face was among these. A search of twice the effort from another seed, on 25 random pairs of this sort, ended over 0.1 eV lower for 8 of 129 structures and as much higher for 1 (by at most 1.2 eV, or 11% of that one's binding against free atoms). It found 6 forms that the first hadn't, and missed 3. With a denser mesh (and a metal one layer thicker) or a wider sheet, the binding per atom of 12 clusters of four against free atoms moved by at most 0.09 eV (2%). Heaped less flat moved by at most 0.11 eV (10% of its mean size), but for one case whose new search missed the lowest heap, by 2.0 eV.", "doubts": ["Some of these results are doubtful; see the notes after them."], "energies_eV": {"binding per atom, against lone adatoms": {"PBEsol": 0.08, "r²SCAN+rVV10": -0.08, "RPBE": -0.02}, "binding of the last atom, against a lone adatom": {"PBEsol": 0.2, "r²SCAN+rVV10": 0.0, "RPBE": 0.09}, "energy per atom over the bulk metal": {"PBEsol": -1.38, "r²SCAN+rVV10": -1.63, "RPBE": -1.16}, "binding per atom, against free atoms": {"PBEsol": 3.09, "r²SCAN+rVV10": 3.45, "RPBE": 2.49}, "binding against two clusters, of 2 and 2 atoms": {"PBEsol": -0.19, "r²SCAN+rVV10": -0.22, "RPBE": -0.29}}, "agreement_on_the_sign": {"binding per atom, against lone adatoms": "the methods disagree"}, "forms_not_found": {"heaped": "Of the heaped structures that PBEsol followed, 2 became flat."}, "reacted_over_the_lowest_intact_in_PBEsol_eV": -0.8, "structures_in_PBEsol": {"surface_cell_ang": [[11.25, 0.0], [-4.16, 10.45]], "flat": {"shape": "planar", "raised_atoms": 0, "distances_between_neighbours_ang": [3.27, 3.27, 3.28, 3.28], "each_atom's_nearest_in_the_slab_ang": ["O 2.04, O 2.07, O 2.09", "O 2.04, O 2.07, O 2.09", "O 2.04, O 2.07, O 2.09", "O 2.04, O 2.07, O 2.09"], "heights_over_the_clean_slab's_highest_atom_but_H_ang": [0.8, 0.8, 0.8, 0.8], "largest_move_of_a_slab_atom_but_H_ang": 0.43, "atoms'_Hirshfeld_moments_muB": [0.0, 0.0, 0.0, 0.0], "moment_of_the_cell_muB": 3.3, "work_function_eV": 3.72, "binding_within_the_cluster_lifted_off_and_frozen_eV": 0.69, "binding_of_that_frozen_cluster_to_the_slab_eV": 11.68, "distance_to_its_periodic_image_ang": 6.8, "atoms_from_its_middle_ang": ["Mg 0.44 -2.27 0.00", "Mg -0.44 2.28 0.00", "Mg -2.28 -0.43 0.00", "Mg 2.28 0.43 0.00"], "nearest_slab_atoms_ang": ["O -0.84 4.15 -0.69", "O 4.17 0.76 -0.69", "O 0.84 -4.15 -0.69", "O -4.17 -0.76 -0.69", "O -0.62 1.89 -2.03", "O 1.98 0.13 -2.03", "O -1.98 -0.13 -2.03", "O 0.62 -1.89 -2.03", "O 1.58 2.32 -0.55", "O -1.58 -2.32 -0.55", "Ru -3.07 -1.78 -1.99", "Ru -0.52 -3.51 -1.99", "Ru 0.52 3.51 -1.99", "Ru 3.07 1.78 -1.99", "Ru 2.64 -1.79 -2.04", "Ru -2.64 1.79 -2.04", "Ru 0.00 0.00 -2.10"]}, "reacted": {"shape": "planar", "distances_between_neighbours_ang": [2.58, 3.01, 3.42, 3.67, 3.88], "each_atom's_nearest_in_the_slab_ang": ["O 1.94, O 1.97, O 2.05", "O 1.91, O 1.96, O 2.07", "O 1.91, O 1.98, O 1.99", "O 1.93, O 1.98, O 2.04, O 2.18"], "heights_over_the_clean_slab's_highest_atom_but_H_ang": [0.85, 0.79, 0.59, 0.54], "slab_bonds_parted": {"O–Ru": 5}, "largest_move_of_a_slab_atom_but_H_ang": 1.67, "bader_charge_e": 6.68, "atoms'_Hirshfeld_moments_muB": [0.0, 0.0, 0.0, 0.0], "moment_of_the_cell_muB": 2.4, "work_function_eV": 3.79, "distance_to_its_periodic_image_ang": 5.4, "atoms_from_its_middle_ang": ["Mg -1.90 2.78 0.16", "Mg 2.05 -2.29 0.10", "Mg -1.12 -1.00 -0.10", "Mg 0.97 0.51 -0.15"], "nearest_slab_atoms_ang": ["O 0.61 -1.19 0.69", "O -3.66 2.41 -0.54", "O 1.36 -3.86 -0.86", "O -1.16 0.98 -0.11", "O 1.11 1.19 -2.00", "O -0.77 -1.75 -1.92", "O 2.90 -0.02 -0.53", "O -1.39 3.12 -1.80", "O 3.97 -2.70 -0.56", "Ru -2.54 1.42 -1.82", "Ru 3.52 -1.42 -1.93", "Ru -2.95 -2.02 -1.97", "Ru 3.21 1.29 -1.93", "O -3.57 -0.20 -1.66", "Ru -2.10 5.04 -1.89", "Ru 0.25 -0.33 -3.11", "O 1.92 -1.33 -2.97", "Ru 0.58 3.21 -2.02"]}}, "lone_adatom": {"binding_against_the_free_atom_eV": {"PBEsol": 3.01, "r²SCAN+rVV10": 3.53, "RPBE": 2.51}, "in_PBEsol": {"each_atom's_nearest_in_the_slab_ang": ["O 1.95, O 1.95, O 2.03"], "heights_over_the_clean_slab's_highest_atom_but_H_ang": [0.9], "largest_move_of_a_slab_atom_but_H_ang": 0.22, "bader_charge_e": 1.63, "atoms'_Hirshfeld_moments_muB": [0.0], "moment_of_the_cell_muB": 5.6, "work_function_eV": 4.13}}, "free_atom's_unpaired_electrons": {"PBEsol": 0.0, "r²SCAN+rVV10": 0.0, "RPBE": 0.0}, "bulk_metal_cohesive_energy_eV": {"PBEsol": 1.72, "r²SCAN+rVV10": 1.82, "RPBE": 1.33}, "clean_slab_in_PBEsol": {"work_function_eV": 5.39}, "other_runs": "Those of the lone adatom, the clean slab and the other references are in this pair's record of two atoms, and each smaller cluster's in its own.", "notes_on_the_results": {"doubts": ["With 3 and 4 Mg a reacted structure lies lower in PBEsol, so the intact ones that the energies use are only metastable.", "The clean slab is magnetic in PBEsol, r²SCAN+rVV10 and RPBE, which may be an artefact, and the energies there include whatever of that magnetism the metal quenches."]}, "run_times": ["relaxations with a learned potential, and not DFT, 4 runs (112 atoms): 2 to 35 s each on one shared H100.", "search for a cluster's structures on the learned potential PET-MAD-S v1.6.0 (112 atoms): 1,458 s on 8 vCPUs (AMD EPYC).", "search for a cluster's structures on the learned potential PET-OMat-S v1.0.0 (112 atoms): 943 s on 8 vCPUs (AMD EPYC).", "PBEsol points of a first look at a cluster, in the DFT code, 8 runs (112 atoms): 13 to 21 s each on one H100.", "PBEsol points of a first look at a cluster (first steps chosen on PET-OMat-S v1.0.0, corrected to them), in the DFT code, 5 runs (112 atoms): 22 to 29 s each on one H100.", "PBEsol points of a first look at a cluster (first steps chosen on PET-MAD-S v1.6.0, corrected to them), in the DFT code, 4 runs (112 atoms): 24 to 29 s each on one H100.", "PBEsol points that relax a cluster, in the DFT code, 2 runs (112 atoms): 27 to 33 s each on one H100.", "PBEsol points that relax a cluster (first steps chosen on PET-OMat-S v1.0.0, corrected to them), in the DFT code, 2 runs (112 atoms): 35 to 82 s each on one H100.", "PBEsol points that relax a cluster (first steps chosen on PET-MAD-S v1.6.0, corrected to them), in the DFT code (112 atoms): 58 s on one H100.", "PBEsol points that relax a cluster, with the search for lower states (first steps chosen on PET-MAD-S v1.6.0, corrected to them), in the DFT code (112 atoms): 58 s on one H100.", "PBEsol points that relax a cluster, with the search for lower states, in the DFT code (112 atoms): 65 s on one H100.", "r²SCAN+rVV10 points that relax a cluster, with the search for lower states (first steps chosen on PET-MAD-S v1.6.0, corrected to them), in the DFT code (112 atoms): 73 s on one H100.", "RPBE points that relax a cluster, with the search for lower states (first steps chosen on PET-MAD-S v1.6.0, corrected to them), in the DFT code (112 atoms): 53 s on one H100.", "PBEsol single points of a cluster lifted off its slab, with the search for lower states, in the DFT code (4 atoms): 9 s on one H100."]}